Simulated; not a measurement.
{"series": "Pairs of N on a site of O with a defect on a site of O in rhombohedral LaAlO3, at the charge +1", "what_changes": "the partner", "about": "These values are gathered from the members' own records, and the series may have further members that aren't given here. A pair of members is compared in the methods that have both. The methods disagree on it if two put it in opposite orders, each by more than any stated margin, and it's otherwise too close to tell if one is within that margin. Signs are counted likewise. A percentage is null where the mean size is within the margin. Agreement between methods doesn't show that they're right.", "quantities": [{"quantity": "the relaxation volume with the Fermi level tied to the conduction band's edge, in Å³", "methods_and_checks": ["Plane-wave PAW DFT, from supercells' stresses, with each method on its own lattice. Against measurements, and as a share of their mean size, HSE06 missed the volumes of 12 dopants in Si, Ge, GaAs and diamond by 20% on average, the pressure shifts of 16 levels in Si, Ge, GaAs and InP by 19%, and the traceless dipoles of 6 defects in Si and diamond by 26%, with every clear sign right. Most of those levels' shifts are largely the band's own. No other host was checked, and so no oxide or nitride."], "members": [{"member": "F on a site of O", "HSE06": 2.1, "DD-r²SCAN": 2.0, "r²SCAN": 2.4}, {"member": "a vacancy of O", "HSE06": 0.0, "DD-r²SCAN": 0.1, "r²SCAN": 0.5}], "agreement": {"margin": 0.7, "all methods": {"on_each_member's_sign": {"agree": 1, "disagree": 0, "too_close_to_tell": 1}, "on_each_pair's_order": {"agree": 1, "disagree": 0}}, "DD-r²SCAN against HSE06": {"on_each_member's_sign": {"agree": 1, "disagree": 0, "too_close_to_tell": 1}, "on_each_pair's_order": {"agree": 1, "disagree": 0}, "mean_difference": 0.0, "mean_absolute_difference_as_percent_of_the_mean_size": 9.5, "mean_absolute_difference_in_changes_between_members_as_percent_of_their_mean_size": 9.5}, "r²SCAN against HSE06": {"on_each_member's_sign": {"agree": 1, "disagree": 0, "too_close_to_tell": 1}, "on_each_pair's_order": {"agree": 1, "disagree": 0}, "mean_difference": 0.4, "mean_absolute_difference_as_percent_of_the_mean_size": 38.1, "mean_absolute_difference_in_changes_between_members_as_percent_of_their_mean_size": 9.5}}}]}